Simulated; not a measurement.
{"series": "Thermal ALD on Mo(110) from MoO2I2", "what_changes": "the co-reactant", "about": "These values are gathered from the members' own records, and the series may have further members that aren't given here. A pair of members is compared in the methods that have both. The methods disagree on it if two put it in opposite orders, each by more than any stated margin, and it's otherwise too close to tell if one is within that margin. Signs are counted likewise. A percentage is null where the mean size is within the margin. Agreement between methods doesn't show that they're right.", "quantities": [{"quantity": "the lowest temperature at which the film grows, limited or not, in K", "methods_and_checks": ["Our own mean-field simulations of thermal ALD on one face of the film, every 25 °C from 50 to 650 °C, with rate constants from plane-wave DFT: rev-vdW-DF2's structures and vibrations, and each functional's single points. Doses are 10 Pa of the precursor for 2 s and 100 Pa of each co-reactant for 10 s. optB88-vdW is close kin to rev-vdW-DF2, and RPBE has no dispersion, which can give a molecule a false barrier to landing. The model has only the film's own surface and buries free carbon only where a quantity says so, so it can miss the decomposition that ends a real window. It assumes that by-products never return, so that an uphill cycle can run, that a dose of Si or B limits itself, and that just one layer of a compound film can react in a cycle, and mixes freely. It also assumes that H and a co-reactant's own species don't crowd the precursor's, though in DFT's layers they do. Many windows rest on that, so a note gives rev-vdW-DF2's value with shared crowding where it differs. Each cycle has its own list of steps, whose choice can change a carbon-bearing precursor's growth hundreds of times, and decide whether there is any. A full layer can jam, since a step's products need their whole size in it, which can give a false lack of growth. Growth can be very sensitive to those sizes: making one residue 7% smaller cut one cycle's a hundredfold, and giving fragments that differ only in H their own sizes, in place of one, moved some onsets by over 200 K, in several functionals alike. Growth counts as the film's where it's near its composition, the precursor doesn't go on depositing with its residues, and no one foreign solid stays favoured, with over one atom a nm² of its foreign elements on the face, through all the doses (in unlimited growth, the precursor's) of the last cycle, or of most of the last ones where they swing. One usually is after some dose, so a real film may be impure. Growth doesn't count as self-limited where a longer dose of the precursor, or of a co-reactant with Al or Zn, was found to raise the deposit steeply, to several layers. All four functionals put every checked deposition from a halide, a carbonyl or RuO4 too far uphill, by about half of its enthalpy's mean size, so a lack of growth, or etching, may be false even where they agree. This model missed our pass mark against published processes (70% of each outcome right, and temperatures within 50 K, better than guessing their median and 75% in order). So did an earlier version, whose cases guided its changes. It ran at its own doses, on flat faces, and is fitted to no case, but wasn't built blind to any. Growth counted, self-limited or not, at any temperature that the paper tried, unless one foreign solid stayed favoured. The figures are rev-vdW-DF2's. Its new cases are too few for a pass. Of 6 processes that grew the metal, it grew it in 3, but all of those are just old cases with one more dose. In 6 that grew an oxide or a nitride, it grew no metal, but nothing else either. For 7 precursors, its temperatures of decomposition were a mean 219 K from the published ones (42% of the absolute temperature; +162 K with its sign), or 120 K (23%; +40 K) if their carbon can become graphite, against 85 K for guessing their median. Many of the published ones are only upper bounds, and one is disputed. On the old cases, which are no test of the changes, it grew the metal in 19 of the 24 that did (RPBE in 4, and rev-vdW-DF2 in 2 if every adsorbate crowds every other), and wrongly in 3 of the 11 that didn't. It was off by 78 K (16%; +58 K) in 18 lowest reported temperatures of growth, against 47 K for guessing, and by 267 K (50%; +255 K) in 8 of decomposition, or 126 K (24%; +37 K) with graphite, against 86 K. Temperatures outside 50 to 650 °C count as those ends, and without graphite 9 of the 15 precursors didn't decompose below 650 °C. Most of the processes that grew the metal burn the ligands of Ru, Rh or Ir, and none confirms the model's growth from a chloride, or of a silicide or an aluminide. The model also missed our pass mark on published processes for Co, Cu, Ni, Pt, W and four nitrides, with no silicide or aluminide among them. They were listed beforehand, but the model was then changed after runs on closely related cycles, and a few weren't calculated. In rev-vdW-DF2 it grew the metal in 13 of 15 that did (7 if every adsorbate crowds every other, and 4 in RPBE), though two of those were only a Cu precursor's own decomposition. The count stayed at 13 until more of nitrogen's steps were added, which made it 14, but that came after these results had been seen, so the gain is no test. It grew the metal in just 2 of 12 more that had been set aside as poorer tests. It grew a conducting nitride in 2 of 10 that did, and only from 450 °C. Of 28 that gave an oxide, another nitride or nothing, it wrongly grew the conductor in 11 (4 with that crowding), and nothing in 14. With O₂ or O₃ as the only co-reactant, all 12 processes of Co, Cu, Ni and W really gave oxides, but it gave the metal in 7. It was off by a mean 122 K (23% of the absolute temperature; +89 K with its sign) in 11 lowest reported temperatures of growth, most of all on the nitrides, against 79 K for guessing their median. In 11 temperatures of decomposition, many only bounds and none on Cu or Ni, it was off by 264 K (51%; +264 K), or 135 K (26%; +84 K) with graphite, against 66 K. Those figures count as 650 °C the 2 that didn't grow below that, and the 7 that didn't decompose (1 with graphite)."], "members": [{"member": "(CH3)2NNH2", "note": "None up to 923 K in rev-vdW-DF2, r²SCAN+rVV10, optB88-vdW and RPBE. In rev-vdW-DF2 MoO2I2's dose is over 10,000 times its vapour pressure at 50 to 75 °C, so it would probably just condense there. The model doesn't let it, so any growth there may be false. Near or below the simulated amounts of O*, DFT's layers rebuild the face or react, so their saturation is unsure, and a real face may go on reacting."}, {"member": "(CH3)3CNH2", "note": "None up to 923 K in rev-vdW-DF2, r²SCAN+rVV10, optB88-vdW and RPBE. In rev-vdW-DF2 MoO2I2's dose is over 10,000 times its vapour pressure at 50 to 75 °C, so it would probably just condense there. The model doesn't let it, so any growth there may be false. Near or below the simulated amounts of O*, DFT's layers rebuild the face or react, so their saturation is unsure, and a real face may go on reacting."}, {"member": "Al(CH3)3", "note": "None up to 923 K in rev-vdW-DF2, r²SCAN+rVV10, optB88-vdW and RPBE. The cycles already deposit from 723 K in rev-vdW-DF2 (solid Al2O3), 723 K in optB88-vdW (solid Al2O3) and 898 K in RPBE (solid Al2O3), and only the favouring of that solid keeps this from counting. How much of it would form wasn't calculated. MoO2I leaves as fast as its vapour pressure in the model allows at 500 °C in rev-vdW-DF2; 525 to 550 °C in optB88-vdW. That rate is an upper bound, and the pressure can be several powers of ten off, so any etching, onset or end of growth there is unsure. In rev-vdW-DF2 MoO2I2's dose is over 10,000 times its vapour pressure at 50 to 75 °C, so it would probably just condense there. The model doesn't let it, so any growth there may be false. Near or below the simulated amounts of C* and O*, DFT's layers rebuild the face or react, so their saturation is unsure, and a real face may go on reacting."}, {"member": "AlH3(N(CH3)3)", "note": "None up to 923 K in rev-vdW-DF2, r²SCAN+rVV10, optB88-vdW and RPBE. In rev-vdW-DF2 MoO2I2's dose is over 10,000 times its vapour pressure at 50 to 75 °C, so it would probably just condense there. The model doesn't let it, so any growth there may be false. Near or below the simulated amounts of O*, DFT's layers rebuild the face or react, so their saturation is unsure, and a real face may go on reacting."}, {"member": "B2H6", "note": "None up to 923 K in rev-vdW-DF2, r²SCAN+rVV10, optB88-vdW and RPBE. In rev-vdW-DF2 MoO2I2's dose is over 10,000 times its vapour pressure at 50 to 75 °C, so it would probably just condense there. The model doesn't let it, so any growth there may be false. Near or below the simulated amounts of O*, DFT's layers rebuild the face or react, so their saturation is unsure, and a real face may go on reacting."}, {"member": "CH3CH(CH3)OH", "note": "None up to 923 K in rev-vdW-DF2, r²SCAN+rVV10, optB88-vdW and RPBE. In rev-vdW-DF2 MoO2I2's dose is over 10,000 times its vapour pressure at 50 to 75 °C, so it would probably just condense there. The model doesn't let it, so any growth there may be false. Near or below the simulated amounts of O*, DFT's layers rebuild the face or react, so their saturation is unsure, and a real face may go on reacting."}, {"member": "CH3CH2I and then H2", "note": "None up to 923 K in rev-vdW-DF2, r²SCAN+rVV10, optB88-vdW and RPBE. In rev-vdW-DF2 MoO2I2's dose is over 10,000 times its vapour pressure at 50 to 75 °C, so it would probably just condense there. The model doesn't let it, so any growth there may be false. Near or below the simulated amounts of O*, DFT's layers rebuild the face or react, so their saturation is unsure, and a real face may go on reacting."}, {"member": "CH3CH2OH", "note": "None up to 923 K in rev-vdW-DF2, r²SCAN+rVV10, optB88-vdW and RPBE. In rev-vdW-DF2 MoO2I2's dose is over 10,000 times its vapour pressure at 50 to 75 °C, so it would probably just condense there. The model doesn't let it, so any growth there may be false. Near or below the simulated amounts of O*, DFT's layers rebuild the face or react, so their saturation is unsure, and a real face may go on reacting."}, {"member": "CH3OH", "note": "None up to 923 K in rev-vdW-DF2, r²SCAN+rVV10, optB88-vdW and RPBE. In rev-vdW-DF2 MoO2I2's dose is over 10,000 times its vapour pressure at 50 to 75 °C, so it would probably just condense there. The model doesn't let it, so any growth there may be false. Near or below the simulated amounts of O*, DFT's layers rebuild the face or react, so their saturation is unsure, and a real face may go on reacting."}, {"member": "CO", "note": "The cycles already deposit from 723 K in rev-vdW-DF2 (solid C) and 723 K in optB88-vdW (solid C), and only the favouring of that solid keeps this from counting. How much of it would form wasn't calculated. MoO2I leaves as fast as its vapour pressure in the model allows at 500 °C in rev-vdW-DF2. That rate is an upper bound, and the pressure can be several powers of ten off, so any etching, onset or end of growth there is unsure. In rev-vdW-DF2 MoO2I2's dose is over 10,000 times its vapour pressure at 50 to 75 °C, so it would probably just condense there. The model doesn't let it, so any growth there may be false. Near or below the simulated amounts of O*, DFT's layers rebuild the face or react, so their saturation is unsure, and a real face may go on reacting.", "rev-vdW-DF2": 773.0, "optB88-vdW": 748.0, "RPBE": 748.0}, {"member": "H2", "note": "None up to 923 K in rev-vdW-DF2, r²SCAN+rVV10, optB88-vdW and RPBE. In rev-vdW-DF2 MoO2I2's dose is over 10,000 times its vapour pressure at 50 to 75 °C, so it would probably just condense there. The model doesn't let it, so any growth there may be false. Near or below the simulated amounts of O*, DFT's layers rebuild the face or react, so their saturation is unsure, and a real face may go on reacting."}, {"member": "H2O", "note": "None up to 923 K in rev-vdW-DF2, r²SCAN+rVV10, optB88-vdW and RPBE. In rev-vdW-DF2 MoO2I2's dose is over 10,000 times its vapour pressure at 50 to 75 °C, so it would probably just condense there. The model doesn't let it, so any growth there may be false. Near or below the simulated amounts of O*, DFT's layers rebuild the face or react, so their saturation is unsure, and a real face may go on reacting."}, {"member": "HCHO", "note": "None up to 923 K in rev-vdW-DF2, r²SCAN+rVV10, optB88-vdW and RPBE. In rev-vdW-DF2 MoO2I2's dose is over 10,000 times its vapour pressure at 50 to 75 °C, so it would probably just condense there. The model doesn't let it, so any growth there may be false. Near or below the simulated amounts of O*, DFT's layers rebuild the face or react, so their saturation is unsure, and a real face may go on reacting."}, {"member": "HCOOH", "note": "None up to 923 K in rev-vdW-DF2, r²SCAN+rVV10, optB88-vdW and RPBE. In rev-vdW-DF2 MoO2I2's dose is over 10,000 times its vapour pressure at 50 to 75 °C, so it would probably just condense there. The model doesn't let it, so any growth there may be false. Near or below the simulated amounts of O*, DFT's layers rebuild the face or react, so their saturation is unsure, and a real face may go on reacting."}, {"member": "HI and then H2", "note": "None up to 923 K in rev-vdW-DF2, r²SCAN+rVV10, optB88-vdW and RPBE. In rev-vdW-DF2 MoO2I2's dose is over 10,000 times its vapour pressure at 50 to 75 °C, so it would probably just condense there. The model doesn't let it, so any growth there may be false. Near or below the simulated amounts of O*, DFT's layers rebuild the face or react, so their saturation is unsure, and a real face may go on reacting."}, {"member": "N2H4", "note": "None up to 923 K in rev-vdW-DF2, r²SCAN+rVV10, optB88-vdW and RPBE. In rev-vdW-DF2 MoO2I2's dose is over 10,000 times its vapour pressure at 50 to 75 °C, so it would probably just condense there. The model doesn't let it, so any growth there may be false. Near or below the simulated amounts of NH*, N* and O*, DFT's layers rebuild the face or react, so their saturation is unsure, and a real face may go on reacting."}, {"member": "NH3", "note": "None up to 923 K in rev-vdW-DF2, r²SCAN+rVV10, optB88-vdW and RPBE. In rev-vdW-DF2 MoO2I2's dose is over 10,000 times its vapour pressure at 50 to 75 °C, so it would probably just condense there. The model doesn't let it, so any growth there may be false. Near or below the simulated amounts of O*, DFT's layers rebuild the face or react, so their saturation is unsure, and a real face may go on reacting."}, {"member": "NH3 and then H2", "note": "None up to 923 K in rev-vdW-DF2, r²SCAN+rVV10, optB88-vdW and RPBE. In rev-vdW-DF2 MoO2I2's dose is over 10,000 times its vapour pressure at 50 to 75 °C, so it would probably just condense there. The model doesn't let it, so any growth there may be false. Near or below the simulated amounts of O*, DFT's layers rebuild the face or react, so their saturation is unsure, and a real face may go on reacting."}, {"member": "O2", "note": "None up to 923 K in rev-vdW-DF2, r²SCAN+rVV10, optB88-vdW and RPBE. In rev-vdW-DF2 MoO2I2's dose is over 10,000 times its vapour pressure at 50 to 75 °C, so it would probably just condense there. The model doesn't let it, so any growth there may be false. Near or below the simulated amounts of O*, DFT's layers rebuild the face or react, so their saturation is unsure, and a real face may go on reacting."}, {"member": "O2 and then CH3OH", "note": "None up to 923 K in rev-vdW-DF2, r²SCAN+rVV10, optB88-vdW and RPBE. In rev-vdW-DF2 MoO2I2's dose is over 10,000 times its vapour pressure at 50 to 75 °C, so it would probably just condense there. The model doesn't let it, so any growth there may be false. Near or below the simulated amounts of O*, DFT's layers rebuild the face or react, so their saturation is unsure, and a real face may go on reacting."}, {"member": "O2 and then H2", "note": "None up to 923 K in rev-vdW-DF2, r²SCAN+rVV10, optB88-vdW and RPBE. In rev-vdW-DF2 MoO2I2's dose is over 10,000 times its vapour pressure at 50 to 75 °C, so it would probably just condense there. The model doesn't let it, so any growth there may be false. Near or below the simulated amounts of O*, DFT's layers rebuild the face or react, so their saturation is unsure, and a real face may go on reacting."}, {"member": "O2 and then NH3", "note": "None up to 923 K in rev-vdW-DF2, r²SCAN+rVV10, optB88-vdW and RPBE. In rev-vdW-DF2 MoO2I2's dose is over 10,000 times its vapour pressure at 50 to 75 °C, so it would probably just condense there. The model doesn't let it, so any growth there may be false. Near or below the simulated amounts of O*, DFT's layers rebuild the face or react, so their saturation is unsure, and a real face may go on reacting."}, {"member": "Si2H6", "note": "None up to 923 K in rev-vdW-DF2, r²SCAN+rVV10 and optB88-vdW. How much of it would form wasn't calculated. SiO leaves as fast as its vapour pressure in the model allows at 550 to 650 °C in rev-vdW-DF2; 550 to 650 °C in optB88-vdW; 425 to 550 °C in RPBE. That rate is an upper bound, and the pressure can be several powers of ten off, so any etching, onset or end of growth there is unsure. In rev-vdW-DF2 MoO2I2's dose is over 10,000 times its vapour pressure at 50 to 75 °C, so it would probably just condense there. The model doesn't let it, so any growth there may be false. Near or below the simulated amounts of O*, DFT's layers rebuild the face or react, so their saturation is unsure, and a real face may go on reacting."}, {"member": "SiH(CH3)3", "note": "None up to 923 K in rev-vdW-DF2, r²SCAN+rVV10 and optB88-vdW. How much of it would form wasn't calculated. SiO leaves as fast as its vapour pressure in the model allows at 550 to 650 °C in rev-vdW-DF2; 550 to 650 °C in optB88-vdW; 425 to 475 °C in RPBE. That rate is an upper bound, and the pressure can be several powers of ten off, so any etching, onset or end of growth there is unsure. In rev-vdW-DF2 MoO2I2's dose is over 10,000 times its vapour pressure at 50 to 75 °C, so it would probably just condense there. The model doesn't let it, so any growth there may be false. Near or below the simulated amounts of C* and O*, DFT's layers rebuild the face or react, so their saturation is unsure, and a real face may go on reacting.", "RPBE": 923.0}, {"member": "SiH4", "note": "None up to 923 K in rev-vdW-DF2, r²SCAN+rVV10 and optB88-vdW. The cycles already deposit from 798 K in RPBE (solid Mo3Si), and only the favouring of that solid keeps this from counting. How much of it would form wasn't calculated. SiO leaves as fast as its vapour pressure in the model allows at 525 to 550 °C in RPBE. That rate is an upper bound, and the pressure can be several powers of ten off, so any etching, onset or end of growth there is unsure. In rev-vdW-DF2 MoO2I2's dose is over 10,000 times its vapour pressure at 50 to 75 °C, so it would probably just condense there. The model doesn't let it, so any growth there may be false. Near or below the simulated amounts of O*, DFT's layers rebuild the face or react, so their saturation is unsure, and a real face may go on reacting."}, {"member": "Zn(C2H5)2", "note": "None up to 923 K in rev-vdW-DF2 and r²SCAN+rVV10. How much of it would form wasn't calculated. Zn leaves as fast as its vapour pressure in the model allows at 200 °C in r²SCAN+rVV10. That rate is an upper bound, and the pressure can be several powers of ten off, so any etching, onset or end of growth there is unsure. In rev-vdW-DF2 MoO2I2's dose is over 10,000 times its vapour pressure at 50 to 75 °C, so it would probably just condense there. The model doesn't let it, so any growth there may be false. Near or below the simulated amounts of O*, DFT's layers rebuild the face or react, so their saturation is unsure, and a real face may go on reacting."}, {"member": "chd", "note": "None up to 923 K in rev-vdW-DF2, r²SCAN+rVV10, optB88-vdW and RPBE. In rev-vdW-DF2 MoO2I2's dose is over 10,000 times its vapour pressure at 50 to 75 °C, so it would probably just condense there. The model doesn't let it, so any growth there may be false. Near or below the simulated amounts of O*, DFT's layers rebuild the face or react, so their saturation is unsure, and a real face may go on reacting."}]}, {"quantity": "the width of the film's window of self-limited growth up to 400 °C, in K (25 for each temperature in it)", "methods_and_checks": ["Our own mean-field simulations of thermal ALD on one face of the film, every 25 °C from 50 to 650 °C, with rate constants from plane-wave DFT: rev-vdW-DF2's structures and vibrations, and each functional's single points. Doses are 10 Pa of the precursor for 2 s and 100 Pa of each co-reactant for 10 s. optB88-vdW is close kin to rev-vdW-DF2, and RPBE has no dispersion, which can give a molecule a false barrier to landing. The model has only the film's own surface and buries free carbon only where a quantity says so, so it can miss the decomposition that ends a real window. It assumes that by-products never return, so that an uphill cycle can run, that a dose of Si or B limits itself, and that just one layer of a compound film can react in a cycle, and mixes freely. It also assumes that H and a co-reactant's own species don't crowd the precursor's, though in DFT's layers they do. Many windows rest on that, so a note gives rev-vdW-DF2's value with shared crowding where it differs. Each cycle has its own list of steps, whose choice can change a carbon-bearing precursor's growth hundreds of times, and decide whether there is any. A full layer can jam, since a step's products need their whole size in it, which can give a false lack of growth. Growth can be very sensitive to those sizes: making one residue 7% smaller cut one cycle's a hundredfold, and giving fragments that differ only in H their own sizes, in place of one, moved some onsets by over 200 K, in several functionals alike. Growth counts as the film's where it's near its composition, the precursor doesn't go on depositing with its residues, and no one foreign solid stays favoured, with over one atom a nm² of its foreign elements on the face, through all the doses (in unlimited growth, the precursor's) of the last cycle, or of most of the last ones where they swing. One usually is after some dose, so a real film may be impure. Growth doesn't count as self-limited where a longer dose of the precursor, or of a co-reactant with Al or Zn, was found to raise the deposit steeply, to several layers. All four functionals put every checked deposition from a halide, a carbonyl or RuO4 too far uphill, by about half of its enthalpy's mean size, so a lack of growth, or etching, may be false even where they agree. This model missed our pass mark against published processes (70% of each outcome right, and temperatures within 50 K, better than guessing their median and 75% in order). So did an earlier version, whose cases guided its changes. It ran at its own doses, on flat faces, and is fitted to no case, but wasn't built blind to any. Growth counted, self-limited or not, at any temperature that the paper tried, unless one foreign solid stayed favoured. The figures are rev-vdW-DF2's. Its new cases are too few for a pass. Of 6 processes that grew the metal, it grew it in 3, but all of those are just old cases with one more dose. In 6 that grew an oxide or a nitride, it grew no metal, but nothing else either. For 7 precursors, its temperatures of decomposition were a mean 219 K from the published ones (42% of the absolute temperature; +162 K with its sign), or 120 K (23%; +40 K) if their carbon can become graphite, against 85 K for guessing their median. Many of the published ones are only upper bounds, and one is disputed. On the old cases, which are no test of the changes, it grew the metal in 19 of the 24 that did (RPBE in 4, and rev-vdW-DF2 in 2 if every adsorbate crowds every other), and wrongly in 3 of the 11 that didn't. It was off by 78 K (16%; +58 K) in 18 lowest reported temperatures of growth, against 47 K for guessing, and by 267 K (50%; +255 K) in 8 of decomposition, or 126 K (24%; +37 K) with graphite, against 86 K. Temperatures outside 50 to 650 °C count as those ends, and without graphite 9 of the 15 precursors didn't decompose below 650 °C. Most of the processes that grew the metal burn the ligands of Ru, Rh or Ir, and none confirms the model's growth from a chloride, or of a silicide or an aluminide. The model also missed our pass mark on published processes for Co, Cu, Ni, Pt, W and four nitrides, with no silicide or aluminide among them. They were listed beforehand, but the model was then changed after runs on closely related cycles, and a few weren't calculated. In rev-vdW-DF2 it grew the metal in 13 of 15 that did (7 if every adsorbate crowds every other, and 4 in RPBE), though two of those were only a Cu precursor's own decomposition. The count stayed at 13 until more of nitrogen's steps were added, which made it 14, but that came after these results had been seen, so the gain is no test. It grew the metal in just 2 of 12 more that had been set aside as poorer tests. It grew a conducting nitride in 2 of 10 that did, and only from 450 °C. Of 28 that gave an oxide, another nitride or nothing, it wrongly grew the conductor in 11 (4 with that crowding), and nothing in 14. With O₂ or O₃ as the only co-reactant, all 12 processes of Co, Cu, Ni and W really gave oxides, but it gave the metal in 7. It was off by a mean 122 K (23% of the absolute temperature; +89 K with its sign) in 11 lowest reported temperatures of growth, most of all on the nitrides, against 79 K for guessing their median. In 11 temperatures of decomposition, many only bounds and none on Cu or Ni, it was off by 264 K (51%; +264 K), or 135 K (26%; +84 K) with graphite, against 66 K. Those figures count as 650 °C the 2 that didn't grow below that, and the 7 that didn't decompose (1 with graphite)."], "members": [{"member": "(CH3)2NNH2", "note": "In rev-vdW-DF2 MoO2I2's dose is over 10,000 times its vapour pressure at 50 to 75 °C, so it would probably just condense there. The model doesn't let it, so any growth there may be false. Near or below the simulated amounts of O*, DFT's layers rebuild the face or react, so their saturation is unsure, and a real face may go on reacting.", "rev-vdW-DF2": 0.0, "r²SCAN+rVV10": 0.0, "optB88-vdW": 0.0, "RPBE": 0.0}, {"member": "(CH3)3CNH2", "note": "In rev-vdW-DF2 MoO2I2's dose is over 10,000 times its vapour pressure at 50 to 75 °C, so it would probably just condense there. The model doesn't let it, so any growth there may be false. Near or below the simulated amounts of O*, DFT's layers rebuild the face or react, so their saturation is unsure, and a real face may go on reacting.", "rev-vdW-DF2": 0.0, "r²SCAN+rVV10": 0.0, "optB88-vdW": 0.0, "RPBE": 0.0}, {"member": "Al(CH3)3", "note": "MoO2I leaves as fast as its vapour pressure in the model allows at 500 °C in rev-vdW-DF2; 525 to 550 °C in optB88-vdW. That rate is an upper bound, and the pressure can be several powers of ten off, so any etching, onset or end of growth there is unsure. In rev-vdW-DF2 MoO2I2's dose is over 10,000 times its vapour pressure at 50 to 75 °C, so it would probably just condense there. The model doesn't let it, so any growth there may be false. Near or below the simulated amounts of C* and O*, DFT's layers rebuild the face or react, so their saturation is unsure, and a real face may go on reacting.", "rev-vdW-DF2": 0.0, "r²SCAN+rVV10": 0.0, "optB88-vdW": 0.0, "RPBE": 0.0}, {"member": "AlH3(N(CH3)3)", "note": "In rev-vdW-DF2 MoO2I2's dose is over 10,000 times its vapour pressure at 50 to 75 °C, so it would probably just condense there. The model doesn't let it, so any growth there may be false. Near or below the simulated amounts of O*, DFT's layers rebuild the face or react, so their saturation is unsure, and a real face may go on reacting.", "rev-vdW-DF2": 0.0, "r²SCAN+rVV10": 0.0, "optB88-vdW": 0.0, "RPBE": 0.0}, {"member": "B2H6", "note": "In rev-vdW-DF2 MoO2I2's dose is over 10,000 times its vapour pressure at 50 to 75 °C, so it would probably just condense there. The model doesn't let it, so any growth there may be false. Near or below the simulated amounts of O*, DFT's layers rebuild the face or react, so their saturation is unsure, and a real face may go on reacting.", "rev-vdW-DF2": 0.0, "r²SCAN+rVV10": 0.0, "optB88-vdW": 0.0, "RPBE": 0.0}, {"member": "CH3CH(CH3)OH", "note": "In rev-vdW-DF2 MoO2I2's dose is over 10,000 times its vapour pressure at 50 to 75 °C, so it would probably just condense there. The model doesn't let it, so any growth there may be false. Near or below the simulated amounts of O*, DFT's layers rebuild the face or react, so their saturation is unsure, and a real face may go on reacting.", "rev-vdW-DF2": 0.0, "r²SCAN+rVV10": 0.0, "optB88-vdW": 0.0, "RPBE": 0.0}, {"member": "CH3CH2I and then H2", "note": "In rev-vdW-DF2 MoO2I2's dose is over 10,000 times its vapour pressure at 50 to 75 °C, so it would probably just condense there. The model doesn't let it, so any growth there may be false. Near or below the simulated amounts of O*, DFT's layers rebuild the face or react, so their saturation is unsure, and a real face may go on reacting.", "rev-vdW-DF2": 0.0, "r²SCAN+rVV10": 0.0, "optB88-vdW": 0.0, "RPBE": 0.0}, {"member": "CH3CH2OH", "note": "In rev-vdW-DF2 MoO2I2's dose is over 10,000 times its vapour pressure at 50 to 75 °C, so it would probably just condense there. The model doesn't let it, so any growth there may be false. Near or below the simulated amounts of O*, DFT's layers rebuild the face or react, so their saturation is unsure, and a real face may go on reacting.", "rev-vdW-DF2": 0.0, "r²SCAN+rVV10": 0.0, "optB88-vdW": 0.0, "RPBE": 0.0}, {"member": "CH3OH", "note": "In rev-vdW-DF2 MoO2I2's dose is over 10,000 times its vapour pressure at 50 to 75 °C, so it would probably just condense there. The model doesn't let it, so any growth there may be false. Near or below the simulated amounts of O*, DFT's layers rebuild the face or react, so their saturation is unsure, and a real face may go on reacting.", "rev-vdW-DF2": 0.0, "r²SCAN+rVV10": 0.0, "optB88-vdW": 0.0, "RPBE": 0.0}, {"member": "CO", "note": "MoO2I leaves as fast as its vapour pressure in the model allows at 500 °C in rev-vdW-DF2. That rate is an upper bound, and the pressure can be several powers of ten off, so any etching, onset or end of growth there is unsure. In rev-vdW-DF2 MoO2I2's dose is over 10,000 times its vapour pressure at 50 to 75 °C, so it would probably just condense there. The model doesn't let it, so any growth there may be false. Near or below the simulated amounts of O*, DFT's layers rebuild the face or react, so their saturation is unsure, and a real face may go on reacting.", "rev-vdW-DF2": 0.0, "r²SCAN+rVV10": 0.0, "optB88-vdW": 0.0, "RPBE": 0.0}, {"member": "H2", "note": "In rev-vdW-DF2 MoO2I2's dose is over 10,000 times its vapour pressure at 50 to 75 °C, so it would probably just condense there. The model doesn't let it, so any growth there may be false. Near or below the simulated amounts of O*, DFT's layers rebuild the face or react, so their saturation is unsure, and a real face may go on reacting.", "rev-vdW-DF2": 0.0, "r²SCAN+rVV10": 0.0, "optB88-vdW": 0.0, "RPBE": 0.0}, {"member": "H2O", "note": "In rev-vdW-DF2 MoO2I2's dose is over 10,000 times its vapour pressure at 50 to 75 °C, so it would probably just condense there. The model doesn't let it, so any growth there may be false. Near or below the simulated amounts of O*, DFT's layers rebuild the face or react, so their saturation is unsure, and a real face may go on reacting.", "rev-vdW-DF2": 0.0, "r²SCAN+rVV10": 0.0, "optB88-vdW": 0.0, "RPBE": 0.0}, {"member": "HCHO", "note": "In rev-vdW-DF2 MoO2I2's dose is over 10,000 times its vapour pressure at 50 to 75 °C, so it would probably just condense there. The model doesn't let it, so any growth there may be false. Near or below the simulated amounts of O*, DFT's layers rebuild the face or react, so their saturation is unsure, and a real face may go on reacting.", "rev-vdW-DF2": 0.0, "r²SCAN+rVV10": 0.0, "optB88-vdW": 0.0, "RPBE": 0.0}, {"member": "HCOOH", "note": "In rev-vdW-DF2 MoO2I2's dose is over 10,000 times its vapour pressure at 50 to 75 °C, so it would probably just condense there. The model doesn't let it, so any growth there may be false. Near or below the simulated amounts of O*, DFT's layers rebuild the face or react, so their saturation is unsure, and a real face may go on reacting.", "rev-vdW-DF2": 0.0, "r²SCAN+rVV10": 0.0, "optB88-vdW": 0.0, "RPBE": 0.0}, {"member": "HI and then H2", "note": "In rev-vdW-DF2 MoO2I2's dose is over 10,000 times its vapour pressure at 50 to 75 °C, so it would probably just condense there. The model doesn't let it, so any growth there may be false. Near or below the simulated amounts of O*, DFT's layers rebuild the face or react, so their saturation is unsure, and a real face may go on reacting.", "rev-vdW-DF2": 0.0, "r²SCAN+rVV10": 0.0, "optB88-vdW": 0.0, "RPBE": 0.0}, {"member": "N2H4", "note": "In rev-vdW-DF2 MoO2I2's dose is over 10,000 times its vapour pressure at 50 to 75 °C, so it would probably just condense there. The model doesn't let it, so any growth there may be false. Near or below the simulated amounts of NH*, N* and O*, DFT's layers rebuild the face or react, so their saturation is unsure, and a real face may go on reacting.", "rev-vdW-DF2": 0.0, "r²SCAN+rVV10": 0.0, "optB88-vdW": 0.0, "RPBE": 0.0}, {"member": "NH3", "note": "In rev-vdW-DF2 MoO2I2's dose is over 10,000 times its vapour pressure at 50 to 75 °C, so it would probably just condense there. The model doesn't let it, so any growth there may be false. Near or below the simulated amounts of O*, DFT's layers rebuild the face or react, so their saturation is unsure, and a real face may go on reacting.", "rev-vdW-DF2": 0.0, "r²SCAN+rVV10": 0.0, "optB88-vdW": 0.0, "RPBE": 0.0}, {"member": "NH3 and then H2", "note": "In rev-vdW-DF2 MoO2I2's dose is over 10,000 times its vapour pressure at 50 to 75 °C, so it would probably just condense there. The model doesn't let it, so any growth there may be false. Near or below the simulated amounts of O*, DFT's layers rebuild the face or react, so their saturation is unsure, and a real face may go on reacting.", "rev-vdW-DF2": 0.0, "r²SCAN+rVV10": 0.0, "optB88-vdW": 0.0, "RPBE": 0.0}, {"member": "O2", "note": "In rev-vdW-DF2 MoO2I2's dose is over 10,000 times its vapour pressure at 50 to 75 °C, so it would probably just condense there. The model doesn't let it, so any growth there may be false. Near or below the simulated amounts of O*, DFT's layers rebuild the face or react, so their saturation is unsure, and a real face may go on reacting.", "rev-vdW-DF2": 0.0, "r²SCAN+rVV10": 0.0, "optB88-vdW": 0.0, "RPBE": 0.0}, {"member": "O2 and then CH3OH", "note": "In rev-vdW-DF2 MoO2I2's dose is over 10,000 times its vapour pressure at 50 to 75 °C, so it would probably just condense there. The model doesn't let it, so any growth there may be false. Near or below the simulated amounts of O*, DFT's layers rebuild the face or react, so their saturation is unsure, and a real face may go on reacting.", "rev-vdW-DF2": 0.0, "r²SCAN+rVV10": 0.0, "optB88-vdW": 0.0, "RPBE": 0.0}, {"member": "O2 and then H2", "note": "In rev-vdW-DF2 MoO2I2's dose is over 10,000 times its vapour pressure at 50 to 75 °C, so it would probably just condense there. The model doesn't let it, so any growth there may be false. Near or below the simulated amounts of O*, DFT's layers rebuild the face or react, so their saturation is unsure, and a real face may go on reacting.", "rev-vdW-DF2": 0.0, "r²SCAN+rVV10": 0.0, "optB88-vdW": 0.0, "RPBE": 0.0}, {"member": "O2 and then NH3", "note": "In rev-vdW-DF2 MoO2I2's dose is over 10,000 times its vapour pressure at 50 to 75 °C, so it would probably just condense there. The model doesn't let it, so any growth there may be false. Near or below the simulated amounts of O*, DFT's layers rebuild the face or react, so their saturation is unsure, and a real face may go on reacting.", "rev-vdW-DF2": 0.0, "r²SCAN+rVV10": 0.0, "optB88-vdW": 0.0, "RPBE": 0.0}, {"member": "Si2H6", "note": "SiO leaves as fast as its vapour pressure in the model allows at 550 to 650 °C in rev-vdW-DF2; 550 to 650 °C in optB88-vdW; 425 to 550 °C in RPBE. That rate is an upper bound, and the pressure can be several powers of ten off, so any etching, onset or end of growth there is unsure. In rev-vdW-DF2 MoO2I2's dose is over 10,000 times its vapour pressure at 50 to 75 °C, so it would probably just condense there. The model doesn't let it, so any growth there may be false. Near or below the simulated amounts of O*, DFT's layers rebuild the face or react, so their saturation is unsure, and a real face may go on reacting.", "rev-vdW-DF2": 0.0, "r²SCAN+rVV10": 0.0, "optB88-vdW": 0.0, "RPBE": 0.0}, {"member": "SiH(CH3)3", "note": "SiO leaves as fast as its vapour pressure in the model allows at 550 to 650 °C in rev-vdW-DF2; 550 to 650 °C in optB88-vdW; 425 to 475 °C in RPBE. That rate is an upper bound, and the pressure can be several powers of ten off, so any etching, onset or end of growth there is unsure. In rev-vdW-DF2 MoO2I2's dose is over 10,000 times its vapour pressure at 50 to 75 °C, so it would probably just condense there. The model doesn't let it, so any growth there may be false. Near or below the simulated amounts of C* and O*, DFT's layers rebuild the face or react, so their saturation is unsure, and a real face may go on reacting.", "rev-vdW-DF2": 0.0, "r²SCAN+rVV10": 0.0, "optB88-vdW": 0.0, "RPBE": 0.0}, {"member": "SiH4", "note": "SiO leaves as fast as its vapour pressure in the model allows at 525 to 550 °C in RPBE. That rate is an upper bound, and the pressure can be several powers of ten off, so any etching, onset or end of growth there is unsure. In rev-vdW-DF2 MoO2I2's dose is over 10,000 times its vapour pressure at 50 to 75 °C, so it would probably just condense there. The model doesn't let it, so any growth there may be false. Near or below the simulated amounts of O*, DFT's layers rebuild the face or react, so their saturation is unsure, and a real face may go on reacting.", "rev-vdW-DF2": 0.0, "r²SCAN+rVV10": 0.0, "optB88-vdW": 0.0, "RPBE": 0.0}, {"member": "Zn(C2H5)2", "note": "Zn leaves as fast as its vapour pressure in the model allows at 200 °C in r²SCAN+rVV10. That rate is an upper bound, and the pressure can be several powers of ten off, so any etching, onset or end of growth there is unsure. In rev-vdW-DF2 MoO2I2's dose is over 10,000 times its vapour pressure at 50 to 75 °C, so it would probably just condense there. The model doesn't let it, so any growth there may be false. Near or below the simulated amounts of O*, DFT's layers rebuild the face or react, so their saturation is unsure, and a real face may go on reacting.", "rev-vdW-DF2": 0.0, "r²SCAN+rVV10": 0.0, "optB88-vdW": 0.0, "RPBE": 0.0}, {"member": "chd", "note": "In rev-vdW-DF2 MoO2I2's dose is over 10,000 times its vapour pressure at 50 to 75 °C, so it would probably just condense there. The model doesn't let it, so any growth there may be false. Near or below the simulated amounts of O*, DFT's layers rebuild the face or react, so their saturation is unsure, and a real face may go on reacting.", "rev-vdW-DF2": 0.0, "r²SCAN+rVV10": 0.0, "optB88-vdW": 0.0, "RPBE": 0.0}], "agreement": {"margin": 25.0, "all methods but RPBE": {"on_each_member's_sign": {"agree": 0, "disagree": 0, "too_close_to_tell": 27}, "on_each_pair's_order": {"agree": 0, "disagree": 0, "too_close_to_tell": 351}}, "all methods": {"on_each_member's_sign": {"agree": 0, "disagree": 0, "too_close_to_tell": 27}, "on_each_pair's_order": {"agree": 0, "disagree": 0, "too_close_to_tell": 351}}, "r²SCAN+rVV10 against rev-vdW-DF2": {"on_each_member's_sign": {"agree": 0, "disagree": 0, "too_close_to_tell": 27}, "on_each_pair's_order": {"agree": 0, "disagree": 0, "too_close_to_tell": 351}, "mean_difference": 0.0, "mean_absolute_difference_as_percent_of_the_mean_size": null, "mean_absolute_difference_in_changes_between_members_as_percent_of_their_mean_size": null}, "optB88-vdW against rev-vdW-DF2": {"on_each_member's_sign": {"agree": 0, "disagree": 0, "too_close_to_tell": 27}, "on_each_pair's_order": {"agree": 0, "disagree": 0, "too_close_to_tell": 351}, "mean_difference": 0.0, "mean_absolute_difference_as_percent_of_the_mean_size": null, "mean_absolute_difference_in_changes_between_members_as_percent_of_their_mean_size": null}, "RPBE against rev-vdW-DF2": {"on_each_member's_sign": {"agree": 0, "disagree": 0, "too_close_to_tell": 27}, "on_each_pair's_order": {"agree": 0, "disagree": 0, "too_close_to_tell": 351}, "mean_difference": 0.0, "mean_absolute_difference_as_percent_of_the_mean_size": null, "mean_absolute_difference_in_changes_between_members_as_percent_of_their_mean_size": null}}}]}